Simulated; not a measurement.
{"formula": "Ba4La3F17", "space_group": "P1", "property": "orbital make-up of the electronic states", "method": {"name": "r²SCAN, with Löwdin's projections of the states", "program": "our DFT code", "known_error": "In our tests on 61 crystals, our DFT code and VASP agreed within 0.05 eV on a centre and 1 point on a share nine times in ten, but another choice of orbitals often changes a share by 10 to 60% of itself, and typically moves a centre by 0.1 eV, or by 0.3 for an early metal's d and 0.7 for a metal's p."}, "notes": ["Our DFT code projects the states on free atoms' orbitals, made orthogonal by Löwdin's method, and our own script averages over energy, so counts and shares are approximate.", "A shell's centre is the mean energy of the middle 80% of its filled states, over all its element's atoms, and its marks are the means around their 10% and 90% points. Its count includes its share of the bonds, so a formally empty shell has one too.", "What a shell has below the lowest energy that is counted, as in the 2s bands of N, O and F, is left out, so its count can be short.", "Energies are from the valence-band top, and states are counted down to −12 eV, or −17 for Ba 5p. A shell may have gaps between its marks, so its centre is a mean and needn't be a level. Weight in a distant band can pull a mark far out, and the centre too.", "The shares of the highest filled and the lowest empty state are means over any states that are degenerate with them. Those within 0.3 eV can differ, since a flatter band nearby can outweigh that state.", "The rest of the states lies in shells that aren't named, such as most elements' outer s, or in no orbital, as between the atoms. Most metals' empty p shells aren't projected on, so their neighbours' counts and shares take in part of that weight.", "The empty d shell of Ba is projected on for the shares, and not for the counts.", "The d shells of Ba and La are wide enough to take in part of the neighbours' states, so their weight in the filled states can be too high.", "The f shell of La is empty in the free atom, so its count is mixed in from other states, and its weight in the filled states depends much on the projection.", "r²SCAN puts the empty f levels of La too low, so their share of the lowest empty states can be too high.", "These states are calculated without spin–orbit coupling, which would split Ba 5p.", "The remaining notes are on the crystal's structure and ground state.", "The gap of a halide in r²SCAN is typically 25 to 35% too narrow, by our tests."], "structure": {"cell": {"a": 9.575, "b": 9.58, "c": 9.618, "alpha": 73.19, "beta": 72.69, "gamma": 72.92}, "sites": [["Ba", "1a", 0, 0, 0], ["Ba", "1a", 0.0385, 0.6337, 0.7905], ["Ba", "1a", 0.4296, 0.8388, 0.6953], ["Ba", "1a", 0.4717, 0.473, 0.4725], ["Ba", "1a", 0.6248, 0.7884, 0.0478], ["Ba", "1a", 0.6755, 0.4254, 0.8497], ["Ba", "1a", 0.7802, 0.0441, 0.6344], ["Ba", "1a", 0.8422, 0.6804, 0.425], ["La", "1a", 0.1157, 0.2763, 0.5822], ["La", "1a", 0.1969, 0.8938, 0.3498], ["La", "1a", 0.2624, 0.5638, 0.1227], ["La", "1a", 0.3387, 0.2129, 0.9074], ["La", "1a", 0.5791, 0.1249, 0.2713], ["La", "1a", 0.9097, 0.3534, 0.1942], ["F", "1a", 0.0092, 0.5758, 0.116], ["F", "1a", 0.0648, 0.2899, 0.9604], ["F", "1a", 0.0849, 0.7787, 0.2252], ["F", "1a", 0.1178, 0.0472, 0.5296], ["F", "1a", 0.1815, 0.4914, 0.3946], ["F", "1a", 0.1888, 0.762, 0.9057], ["F", "1a", 0.2053, 0.3045, 0.1642], ["F", "1a", 0.2261, 0.0891, 0.7778], ["F", "1a", 0.2441, 0.3903, 0.6911], ["F", "1a", 0.2735, 0.992, 0.0828], ["F", "1a", 0.2805, 0.7198, 0.5664], ["F", "1a", 0.3502, 0.4618, 0.9009], ["F", "1a", 0.3792, 0.6889, 0.2481], ["F", "1a", 0.3842, 0.199, 0.4781], ["F", "1a", 0.4348, 0.9413, 0.3254], ["F", "1a", 0.4749, 0.6575, 0.9536], ["F", "1a", 0.4844, 0.3915, 0.19], ["F", "1a", 0.518, -0.0018, 0.8255], ["F", "1a", 0.541, 0.149, 0.03], ["F", "1a", 0.5613, 0.2816, 0.7122], ["F", "1a", 0.5984, 0.5975, 0.5995], ["F", "1a", 0.6526, 0.9442, 0.4826], ["F", "1a", 0.6977, 0.2483, 0.3842], ["F", "1a", 0.7101, 0.566, 0.2821], ["F", "1a", 0.7242, 0.748, 0.7438], ["F", "1a", 0.7579, 0.9072, 0.1907], ["F", "1a", 0.7814, 0.2275, 0.0888], ["F", "1a", 0.8076, 0.5287, 0.9924], ["F", "1a", 0.8703, 0.8792, 0.8751], ["F", "1a", 0.8996, 0.1917, 0.7596], ["F", "1a", 0.9351, 0.4864, 0.6631], ["F", "1a", 0.9318, 0.3595, 0.4335], ["F", "1a", 0.9867, 0.0822, 0.2741], ["F", "1a", 0.9857, 0.8138, 0.5294]], "relaxed_in": "r²SCAN", "starting_structure": "a guess, made by putting other elements into another crystal's structure, and relaxing or resizing it with learned potentials"}, "values": {"filled_shells": {"Ba 5p": {"electrons_per_atom": 5.9, "centre_eV": -8.98, "lower_mark_eV": -9.2, "upper_mark_eV": -7.8}, "La 5d": {"electrons_per_atom": 0.9, "centre_eV": -2.64, "lower_mark_eV": -3.2, "upper_mark_eV": -1.8}, "La 4f": {"electrons_per_atom": 0.2, "centre_eV": -1.9, "lower_mark_eV": -2.6, "upper_mark_eV": -1.2}, "F 2p": {"electrons_per_atom": 5.6, "centre_eV": -1.77, "lower_mark_eV": -2.8, "upper_mark_eV": -1.0}}, "shares_within_0.3_eV_of_the_valence_band_top_percent": {"F 2p": 96, "Ba 5d": 2, "the rest": 2}, "shares_within_0.3_eV_of_the_conduction_band_bottom_percent": {"La 4f": 96, "La 5d": 2, "F 2p": 1}, "shares_of_the_highest_filled_state_percent": {"F 2p": 96, "Ba 5d": 2, "the rest": 2}, "shares_of_the_lowest_empty_state_percent": {"La 4f": 83, "La 5d": 9, "F 2p": 1, "the rest": 6}}, "ground_state": {"method": "r²SCAN", "program": "our DFT code", "energy_above_hull_meV_per_atom": 0, "magnetic_order": "none"}, "notes_on_the_results": {"notes": ["The highest energy at which Ba 5p holds most of the states is −8.77 eV, and the next band begins 5.50 eV above that."]}, "run_times": {"this_property": ["Our DFT code, r²SCAN single point with density of states, 2 runs (48 atoms, 3×3×3 k-mesh, 7×7×7 k-mesh for the density of states): 22 to 32 min each on 16 vCPUs (Intel Xeon).", "Of these, the runs added for the analysis of the shells (methods run: r²SCAN) used 5.8 vCPU-hours.", "Of these, the runs added for the analysis of the band edges (methods run: r²SCAN) used 8.6 vCPU-hours.", "A calculation may also rest on runs that weren't added for it."]}}